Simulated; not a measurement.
{"material": "Pbcn ZnTa₂O₆(010) on P4₁2₁2 TeO₂(100)", "family": "junctions of semiconductors and insulators", "design": {"substrate": "TeO2", "film": "ZnTa2O6", "fit": 1}, "method": "Our DFT code. r²SCAN+rVV10 with PAW at 480 eV and a dipole correction, on two stoichiometric slabs that meet at one interface, in vacuum. A metal's slab is about 12 Å thick, and another's about 18 to 22 Å, or less in the densest crystals. The learned potential PET-MAD, with D3, thins the strained film, relaxes each slab's far face, and searches the placings of a few stored endings. It moves a magnetic metal, and some other magnets, only as a whole, and those thin as a usual metal does. For up to three pairs of endings, DFT then relaxes up to 6 Å on each side of the interface, with the rest of the film rigid, and the same atoms of each slab alone. The values are those of the pair with the highest work of separation less the cost of its two cuts, which is the potential's less what the bare slabs gain in DFT. Band edges are the unstrained bulk crystals' in HSE06, plus spin–orbit shifts from r²SCAN in VASP where an element is as heavy as Cu (in a magnet, only with Se, Br, Te or I). They are lined up by the atoms' potentials in each slab's middle, and followed to the interface along any field there. Where a metal's carriers enter r²SCAN's own bands, they are read just behind the relaxed atoms. The crystals were relaxed once beforehand in VASP's r²SCAN+rVV10, and PET-MAD ranked their faces.", "check_against_measurements": {"summary": "The valence offsets were compared with published measurements on 103 pairs, whatever face was measured, and the conduction offsets on 40, many of them derived from measured gaps. They were 0.91 and 0.93 eV off (root mean square). Half of the valence offsets were within 0.38 eV, but 19 missed by over 1 eV, and the worst by 3.9 eV. Sorted afterwards, those with a face that is said to be made neutral by a partly filled plane, or with a warning of a field, did no better than predicting no change, and those with a gap of over 6 eV were about 1.2 eV off. The work and the dipole are unchecked. About a fifth of the library was added after this comparison: most of its magnets, ordered alloys and semimetals, every crystal of over 24 atoms, and those with Pr, Nd or a noble gas.", "properties": {"valence offset": {"bar": "missed, with a mean error in a change of 0.92 eV, against a bar of 0.35 and 1.76 for predicting no change", "least_change_taken_as_resolved": "0.95 eV"}, "conduction offset": {"bar": "missed, with a mean error in a change of 0.70 eV, against a bar of 0.35 and 1.42 for predicting no change", "least_change_taken_as_resolved": "0.95 eV"}}}, "no_result": "The band edges of bulk ZnTa₂O₆ couldn't be calculated, so no DFT was run on the interface. The electrons did not reach self-consistency.", "run_times": ["r²SCAN+rVV10 potentials and edges of a bulk crystal in our DFT code, 2 runs (12 to 36 atoms): 5 to 16 s each on 16 vCPUs (AMD EPYC, Intel Xeon).", "HSE06 band edges of a bulk crystal in our DFT code (12 atoms): 10 s on 16 vCPUs (AMD EPYC).", "HSE06 band edges of a bulk crystal in our DFT code (36 atoms): 21 s on 60 vCPUs (AMD EPYC).", "structure search with the learned potential PET-MAD and D3 (258 atoms): 1,120 s on 16 vCPUs (AMD EPYC)."]}